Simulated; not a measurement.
{"formula": "RaAgBr3", "space_group": "C2/m", "property": "Bader charges", "method": {"name": "r²SCAN+rVV10, with Bader's analysis of the density", "program": "our DFT code", "known_error": "In our tests on over 100 crystals, our DFT code's and VASP's mean charges of an element differed by 0.01 e in the median, and by about 0.3 e at most, in perchlorates, where our DFT code's match a calculation with all the electrons."}, "notes": ["Sites are numbered by element in the order of the structure's list, and are given only where an element's atoms differ by 0.05 e or more.", "A Bader charge is not an oxidation state: in a salt it's usually smaller, and in an alloy it also counts how the atoms share the space.", "Our own script averages the atoms' charges, and gives any maximum of the density on a bond between two like atoms of a non-metal or metalloid to those atoms.", "The values leave out spin–orbit coupling.", "The remaining notes are on the crystal's structure and ground state.", "Nearly all the compounds of Ra from which the hull is built are copies of like elements' compounds, so a missing competing phase is likelier than usual.", "r²SCAN+rVV10 puts Cu's and Ag's filled d levels too high, so such a compound's gap is typically 1 to 2 eV too narrow, and can close."], "values": {"mean_charges_e": {"Ag": 0.48, "Ra": 1.61, "Br": -0.69}, "charges_of_unlike_sites_e": {"Br1": -0.66, "Br2": -0.71}, "mean_basin_volumes_Å3": {"Ag": 24.3, "Ra": 31.6, "Br": 36.9}}, "structure": {"cell": {"a": 13.942, "b": 10.005, "c": 4.921, "beta": 91.13}, "sites": [["Ag", "4g", 0, 0.1962, 0], ["Ra", "4i", 0.2636, 0, 0.7681], ["Br", "4i", 0.1044, 0, 0.2618], ["Br", "8j", 0.1414, 0.3058, 0.7304]], "relaxed_in": "r²SCAN+rVV10", "starting_structure": "a guess, made by putting other elements into another crystal's structure, with its cell estimated from like compounds, by learned potentials and a fit to DFT's volumes"}, "ground_state": {"method": "r²SCAN+rVV10", "program": "our DFT code", "energy_above_hull_meV_per_atom": 61, "magnetic_order": "none"}, "notes_on_the_results": {"notes": ["The basins leave out 3% of the cell, where the density is under 0.001 electrons per bohr³."]}, "run_times": {"this_property": ["Our DFT code, r²SCAN+rVV10 single point with Bader charges (10 atoms, 120 k-points): 21 s on 16 vCPUs (Intel Xeon)."]}}